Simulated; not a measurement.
{"material": "Pnnm RuAs₂(010) on R3m CsGeI₃(11-20)", "family": "junctions of semiconductors and insulators", "design": {"substrate": "CsGeI3", "film": "RuAs2", "fit": 1}, "method": "One abrupt interface between two stoichiometric slabs in vacuum, at 0 K, with the film strained to the substrate. Indices are on the axes of each space group's standard setting. Each crystal was relaxed beforehand in r²SCAN+rVV10 in VASP. The learned potential PET-MAD ranked its faces and endings, and with D3 chose the arrangement, and but for magnetic metals and some other magnets set the film's thinning and inner displacements and each slab's far face, which DFT holds as they are. r²SCAN+rVV10 in our DFT code (PAW, 480 eV, dipole correction) relaxed up to 6 Å on each side of the interface, and the same atoms of each slab alone, for up to three pairs of endings. The values are those of the pair with the highest work of separation less the cost of its two cuts, which is the potential's less what the bare slabs gain in DFT. Band edges are those of the unstrained bulk crystals in HSE06, plus any spin–orbit shift from r²SCAN in VASP, lined up by the atoms' potentials in each slab's middle, and followed to the interface along any field there.", "check_against_measurements": {"summary": "The valence offsets were compared with published measurements on 103 pairs, whatever face was measured, and the conduction offsets on 40, many of them derived from measured gaps. They were 0.91 and 0.93 eV off (root mean square). Half of the valence offsets were within 0.38 eV, but 19 missed by over 1 eV, and the worst by 3.9 eV. Sorted afterwards, those with a face that is said to be made neutral by a partly filled plane, or with a warning of a field, did no better than predicting no change, and those with a gap of over 6 eV were about 1.2 eV off. The work and the dipole are unchecked. About a fifth of the library was added after this comparison: most of its magnets, ordered alloys and semimetals, every crystal of over 24 atoms, and those with Pr, Nd or a noble gas.", "properties": {"valence offset": {"bar": "missed, with a mean error in a change of 0.92 eV, against a bar of 0.35 and 1.76 for predicting no change", "least_change_taken_as_resolved": "0.95 eV"}, "conduction offset": {"bar": "missed, with a mean error in a change of 0.70 eV, against a bar of 0.35 and 1.42 for predicting no change", "least_change_taken_as_resolved": "0.95 eV"}}}, "warnings": ["Nothing tests how far the two crystals would react in time, or whether this interface could be grown. Other faces, endings or oxygen contents can give very different values."], "caution": "Some of these results are doubtful; see the notes after them.", "substrate": {"formula": "CsGeI3", "space_group": "R3m", "lattice_lengths_A": [8.339, 8.339, 10.515], "face": "(11-20)", "cells_in_the_ending": 1, "outer_planes_before_relaxing": "I, CsGeI at 2.1 Å (the cut goes through a plane of I₂, and leaves it partly filled, with I)", "on_the_relaxed_bare_face": "each element's outermost atom lies at a depth of 0.0 Å for I, 1.6 Å for Ge and 2.1 Å for Cs", "hse06_gap_eV": 1.07, "r2scan_rvv10_gap_without_spin_orbit_coupling_eV": 0.84, "spin_orbit_coupling_included": true, "bare_ionisation_energy_eV": 5.19, "bare_electron_affinity_eV": 4.12}, "film": {"formula": "RuAs2", "space_group": "Pnnm", "lattice_lengths_A": [5.427, 6.193, 2.992], "face": "(010)", "cells_in_the_ending": 1, "outer_planes_before_relaxing": "As, Ru at 0.8 Å, As at 1.7 Å", "on_the_relaxed_bare_face": "each element's outermost atom lies at a depth of 0.0 Å for As and 1.0 Å for Ru", "note": "The lattice lengths are the unstrained crystal's, and the bare levels the strained film's.", "hse06_gap_eV": 1.0, "r2scan_rvv10_gap_without_spin_orbit_coupling_eV": 0.62, "spin_orbit_coupling_included": true, "bare_ionisation_energy_eV": 5.87, "bare_electron_affinity_eV": 4.88}, "fit": "6 cells of RuAs₂(010) on 2 of CsGeI₃(11-20), with [001] along [1-10-1], in 101.3 Å² and 204 atoms; the film is strained by +4.8% and −0.9% in the plane and −0.9% along its normal", "values": {"valence_offset_eV": -1.11, "conduction_offset_eV": -1.18, "work_of_separation_J_per_m2": 0.67, "shortest_distance_across_A": 2.6, "interface_dipole_eV": -0.43, "alignment": "a broken gap (type III), with the lower conduction edge in RuAs₂ and the higher valence edge in CsGeI₃"}, "standard_errors": {"valence_offset_eV": 0.2, "conduction_offset_eV": 0.2, "interface_dipole_eV": 0.2}, "definitions": {"valence_offset_eV": "The film's valence edge less the substrate's.", "conduction_offset_eV": "The film's conduction edge less the substrate's.", "work_of_separation_J_per_m2": "The energy to part the interface into two relaxed slabs, with the film still strained.", "shortest_distance_across_A": "The shortest distance between an atom of the substrate and one of the film.", "interface_dipole_eV": "How far joining raises the film's levels against the substrate's, from where a common vacuum level puts them.", "standard_errors": "Rough allowances for tied endings, a field in a slab, charge in r²SCAN's bands or a semimetal's gap on the k-mesh. They aren't statistical, and leave out the method's own error."}, "search": ["the learned potential PET-MAD, with D3's dispersion, relaxed 32 placings, and has a work of separation of 0.63 J/m² for this one", "CsGeI₃ ends, before relaxing and in one cell of its face, in I, CsGeI at 2.1 Å (the cut goes through a plane of I₂, and leaves it partly filled, with I)", "RuAs₂ ends, before relaxing and in one cell of its face, in As, Ru at 0.8 Å, As at 1.7 Å"], "other_endings": [], "bonding": "shortest distance across 2.60 Å (As–Ge, the film's atom first); contacts within 1.17 times their covalent radii and 0.7 Å of both atoms' shortest: As–Ge 2.0 per nm² at 2.60–2.62 Å, Ru–I 3.0 per nm² at 2.78–2.86 Å, Ru–Ge 1.0 per nm² at 2.99 Å", "structure": {"cell_A": [[5.955, 0.0, 0.0], [0.466, 17.002, 0.0], [0.0, 0.0, 64.0]], "symbols": "I Cs Ge I I I Cs Ge I I I Cs Ge I I I Cs Ge I I I Cs Ge I I I Cs Ge I I I Cs Ge I I I Cs Ge I I I Cs Ge I I I Cs Ge I I I Cs Ge I I I Cs Ge I I As Ru As As Ru As As Ru As As Ru As As Ru As As Ru As As Ru As As Ru As As Ru As As Ru As As Ru As As Ru As As Ru As As Ru As As Ru As As Ru As As Ru As As Ru As As Ru As As Ru As As Ru As As Ru As As Ru As As Ru As As Ru As As Ru As As Ru As As Ru As As Ru As As Ru As As Ru As As Ru As As Ru As As Ru As As Ru As As Ru As As Ru As As Ru As As Ru As As Ru As As Ru As As Ru As As Ru As As Ru As As Ru As As Ru As As Ru As As Ru As", "substrate_atoms": 60, "positions_from_the_learned_potential_A": [[3.17, 2.8, 7.44], [0.16, 4.22, 9.6], [3.18, 0.59, 9.03], [6.13, 8.53, 9.12], [3.04, 1.97, 11.41], [3.15, 6.31, 11.35], [6.19, 8.5, 13.45], [3.28, 4.5, 13.45], [6.02, 4.21, 13.45], [3.13, 6.32, 15.52], [3.01, 2.07, 15.56], [6.07, 4.25, 17.62], [3.16, 0.25, 17.62], [6.14, 8.47, 17.62], [3.01, 2.07, 19.69], [3.13, 6.32, 19.73], [6.19, 8.5, 21.79], [3.28, 4.5, 21.79], [6.02, 4.21, 21.79], [3.13, 6.32, 23.86], [3.01, 2.07, 23.9], [6.07, 4.25, 25.96], [3.16, 0.25, 25.96], [6.14, 8.47, 25.96], [3.05, 2.2, 27.97], [2.95, 6.1, 29.68], [6.09, 8.7, 29.76], [3.28, 5.3, 32.29], [5.77, 4.37, 31.66], [3.16, 9.92, 31.73], [3.41, 11.3, 7.44], [0.4, 12.72, 9.6], [3.42, 9.1, 9.03], [5.9, 0.03, 9.12], [3.27, 10.47, 11.41], [3.38, 14.81, 11.35], [6.42, 17.0, 13.45], [3.51, 13.0, 13.45], [6.25, 12.72, 13.45], [3.36, 14.82, 15.52], [3.24, 10.57, 15.56], [6.3, 12.75, 17.62], [3.39, 8.75, 17.62], [6.37, 16.97, 17.62], [3.24, 10.57, 19.69], [3.36, 14.82, 19.73], [6.42, 17.0, 21.79], [3.51, 13.0, 21.79], [6.25, 12.72, 21.79], [3.36, 14.82, 23.86], [3.24, 10.57, 23.9], [6.3, 12.75, 25.96], [3.39, 8.75, 25.96], [6.37, 16.97, 25.96], [3.29, 10.67, 27.9], [3.43, 14.92, 27.9], [0.6, 16.9, 29.65], [3.6, 12.83, 31.21], [6.14, 12.64, 30.16], [3.62, 15.79, 31.82], [6.1, 15.93, 56.56], [1.18, 0.68, 55.66], [5.7, 2.58, 54.99], [1.62, 16.78, 53.48], [5.73, 3.59, 52.71], [1.23, 1.77, 51.89], [6.08, 15.91, 50.46], [1.19, 0.76, 49.65], [5.7, 2.61, 48.84], [1.62, 16.78, 47.39], [5.73, 3.6, 46.58], [1.23, 1.75, 45.77], [6.08, 15.91, 44.32], [1.19, 0.76, 43.51], [5.7, 2.61, 42.7], [1.62, 16.78, 41.25], [5.73, 3.6, 40.44], [1.23, 1.75, 39.63], [6.09, 15.92, 38.18], [1.19, 0.76, 37.38], [5.72, 2.6, 36.56], [1.64, 16.79, 35.07], [5.77, 3.54, 34.35], [1.29, 1.74, 33.44], [5.95, 10.26, 56.56], [1.49, 12.01, 55.66], [6.01, 13.92, 54.99], [1.46, 11.11, 53.48], [6.04, 14.93, 52.71], [1.54, 13.1, 51.89], [5.93, 10.24, 50.46], [1.5, 12.1, 49.65], [6.01, 13.95, 48.84], [1.46, 11.12, 47.39], [6.04, 14.93, 46.58], [1.54, 13.08, 45.77], [5.93, 10.24, 44.32], [1.5, 12.1, 43.51], [6.01, 13.95, 42.7], [1.46, 11.12, 41.25], [6.04, 14.93, 40.44], [1.54, 13.08, 39.63], [5.94, 10.26, 38.19], [1.51, 12.08, 37.37], [6.03, 13.94, 36.56], [1.43, 11.03, 35.1], [6.0, 14.85, 34.37], [1.57, 13.13, 33.58], [5.79, 4.6, 56.56], [1.34, 6.35, 55.66], [5.85, 8.25, 54.99], [1.3, 5.45, 53.48], [5.89, 9.26, 52.71], [1.39, 7.43, 51.89], [5.77, 4.58, 50.46], [1.35, 6.43, 49.65], [5.85, 8.28, 48.84], [1.31, 5.45, 47.39], [5.89, 9.26, 46.58], [1.38, 7.41, 45.77], [5.77, 4.58, 44.32], [1.35, 6.43, 43.51], [5.85, 8.28, 42.7], [1.31, 5.45, 41.25], [5.89, 9.26, 40.44], [1.38, 7.41, 39.63], [5.79, 4.56, 38.19], [1.35, 6.42, 37.39], [5.84, 8.26, 36.61], [1.32, 5.42, 35.14], [5.85, 9.12, 34.41], [1.36, 7.35, 33.52], [3.12, 15.93, 56.56], [4.16, 0.68, 55.66], [2.72, 2.58, 54.99], [4.59, 16.78, 53.48], [2.75, 3.59, 52.71], [4.21, 1.77, 51.89], [3.1, 15.91, 50.46], [4.17, 0.76, 49.65], [2.72, 2.61, 48.84], [4.59, 16.78, 47.39], [2.75, 3.6, 46.58], [4.2, 1.75, 45.77], [3.1, 15.91, 44.32], [4.17, 0.76, 43.51], [2.72, 2.61, 42.7], [4.59, 16.78, 41.25], [2.75, 3.6, 40.44], [4.2, 1.75, 39.63], [3.11, 15.92, 38.18], [4.17, 0.77, 37.39], [2.72, 2.61, 36.56], [4.65, 16.8, 35.16], [2.78, 3.58, 34.34], [4.23, 1.74, 33.56], [2.97, 10.26, 56.56], [4.47, 12.01, 55.66], [3.03, 13.92, 54.99], [4.44, 11.11, 53.48], [3.07, 14.93, 52.71], [4.52, 13.1, 51.89], [2.95, 10.24, 50.46], [4.48, 12.1, 49.65], [3.03, 13.95, 48.84], [4.44, 11.12, 47.39], [3.06, 14.93, 46.58], [4.51, 13.08, 45.77], [2.95, 10.24, 44.32], [4.48, 12.1, 43.51], [3.03, 13.95, 42.7], [4.44, 11.12, 41.25], [3.06, 14.93, 40.44], [4.51, 13.08, 39.63], [2.96, 10.25, 38.19], [4.49, 12.08, 37.37], [3.04, 13.95, 36.56], [4.44, 11.01, 35.15], [3.1, 14.89, 34.37], [4.54, 13.0, 33.64], [2.81, 4.6, 56.56], [4.32, 6.35, 55.66], [2.88, 8.25, 54.99], [4.28, 5.45, 53.48], [2.91, 9.26, 52.71], [4.37, 7.43, 51.89], [2.79, 4.58, 50.46], [4.32, 6.43, 49.65], [2.87, 8.28, 48.84], [4.28, 5.45, 47.39], [2.91, 9.26, 46.58], [4.36, 7.41, 45.77], [2.79, 4.58, 44.32], [4.32, 6.43, 43.51], [2.87, 8.28, 42.7], [4.28, 5.45, 41.25], [2.91, 9.26, 40.44], [4.36, 7.41, 39.63], [2.79, 4.57, 38.19], [4.32, 6.41, 37.41], [2.87, 8.27, 36.6], [4.32, 5.37, 35.22], [2.89, 9.17, 34.38], [4.31, 7.28, 33.66]], "relaxed_positions_A": [[3.17, 2.8, 7.44], [0.16, 4.22, 9.6], [3.18, 0.59, 9.03], [6.13, 8.53, 9.12], [3.04, 1.97, 11.41], [3.15, 6.31, 11.35], [6.19, 8.5, 13.45], [3.28, 4.5, 13.45], [6.02, 4.21, 13.45], [3.13, 6.32, 15.52], [3.01, 2.07, 15.56], [6.07, 4.25, 17.62], [3.16, 0.25, 17.62], [6.14, 8.47, 17.62], [3.01, 2.07, 19.69], [3.13, 6.32, 19.73], [6.19, 8.5, 21.79], [3.28, 4.5, 21.79], [6.02, 4.21, 21.79], [3.13, 6.32, 23.86], [3.01, 2.07, 23.9], [6.07, 4.25, 25.96], [3.16, 0.25, 25.96], [6.14, 8.47, 25.96], [3.06, 2.23, 28.02], [3.13, 6.26, 29.55], [6.19, 8.81, 29.77], [3.42, 5.45, 32.12], [5.9, 4.38, 31.64], [3.23, 10.02, 31.75], [3.41, 11.3, 7.44], [0.4, 12.72, 9.6], [3.42, 9.1, 9.03], [5.9, 0.03, 9.12], [3.27, 10.47, 11.41], [3.38, 14.81, 11.35], [6.42, 17.0, 13.45], [3.51, 13.0, 13.45], [6.25, 12.72, 13.45], [3.36, 14.82, 15.52], [3.24, 10.57, 15.56], [6.3, 12.75, 17.62], [3.39, 8.75, 17.62], [6.37, 16.97, 17.62], [3.24, 10.57, 19.69], [3.36, 14.82, 19.73], [6.42, 17.0, 21.79], [3.51, 13.0, 21.79], [6.25, 12.72, 21.79], [3.36, 14.82, 23.86], [3.24, 10.57, 23.9], [6.3, 12.75, 25.96], [3.39, 8.75, 25.96], [6.37, 16.97, 25.96], [3.25, 10.66, 27.91], [3.34, 14.86, 27.99], [0.45, 16.97, 29.68], [3.72, 12.94, 31.12], [6.22, 12.76, 30.04], [3.42, 15.8, 31.79], [6.17, 15.93, 56.55], [1.25, 0.67, 55.65], [5.77, 2.58, 54.97], [1.69, 16.78, 53.47], [5.8, 3.59, 52.7], [1.3, 1.76, 51.88], [6.15, 15.91, 50.45], [1.26, 0.76, 49.64], [5.77, 2.61, 48.83], [1.69, 16.78, 47.37], [5.8, 3.59, 46.57], [1.3, 1.74, 45.76], [6.15, 15.91, 44.31], [1.26, 0.76, 43.5], [5.77, 2.61, 42.69], [1.69, 16.78, 41.23], [5.8, 3.59, 40.43], [1.3, 1.74, 39.62], [6.15, 15.94, 38.17], [1.26, 0.76, 37.36], [5.77, 2.61, 36.54], [1.69, 16.81, 35.08], [5.82, 3.54, 34.37], [1.33, 1.75, 33.44], [6.02, 10.26, 56.55], [1.56, 12.01, 55.65], [6.08, 13.91, 54.97], [1.53, 11.11, 53.47], [6.11, 14.92, 52.7], [1.61, 13.1, 51.88], [6.0, 10.24, 50.45], [1.57, 12.09, 49.64], [6.08, 13.94, 48.83], [1.53, 11.11, 47.37], [6.11, 14.93, 46.57], [1.61, 13.08, 45.76], [6.0, 10.24, 44.31], [1.57, 12.09, 43.5], [6.08, 13.94, 42.69], [1.53, 11.11, 41.23], [6.11, 14.93, 40.43], [1.61, 13.08, 39.62], [5.99, 10.26, 38.17], [1.56, 12.07, 37.37], [6.08, 13.94, 36.57], [1.51, 11.11, 35.08], [6.11, 14.84, 34.42], [1.63, 13.11, 33.46], [5.86, 4.59, 56.55], [1.41, 6.34, 55.65], [5.92, 8.25, 54.97], [1.38, 5.44, 53.47], [5.96, 9.25, 52.7], [1.46, 7.43, 51.88], [5.84, 4.57, 50.45], [1.42, 6.43, 49.64], [5.92, 8.28, 48.83], [1.38, 5.44, 47.37], [5.96, 9.26, 46.57], [1.45, 7.41, 45.76], [5.84, 4.57, 44.31], [1.42, 6.43, 43.5], [5.92, 8.28, 42.69], [1.38, 5.44, 41.23], [5.96, 9.26, 40.43], [1.45, 7.41, 39.62], [5.85, 4.57, 38.18], [1.41, 6.42, 37.37], [5.91, 8.26, 36.57], [1.36, 5.44, 35.09], [5.93, 9.12, 34.39], [1.47, 7.39, 33.46], [3.19, 15.93, 56.55], [4.23, 0.67, 55.65], [2.79, 2.58, 54.97], [4.66, 16.78, 53.47], [2.82, 3.59, 52.7], [4.28, 1.76, 51.88], [3.17, 15.91, 50.45], [4.24, 0.76, 49.64], [2.79, 2.61, 48.83], [4.66, 16.78, 47.37], [2.82, 3.59, 46.57], [4.27, 1.74, 45.76], [3.17, 15.91, 44.31], [4.24, 0.76, 43.5], [2.79, 2.61, 42.69], [4.66, 16.78, 41.23], [2.82, 3.59, 40.43], [4.27, 1.74, 39.62], [3.18, 15.93, 38.18], [4.24, 0.77, 37.36], [2.79, 2.61, 36.54], [4.68, 16.82, 35.08], [2.84, 3.57, 34.37], [4.31, 1.77, 33.42], [3.04, 10.26, 56.55], [4.54, 12.01, 55.65], [3.1, 13.91, 54.97], [4.51, 11.11, 53.47], [3.14, 14.92, 52.7], [4.59, 13.1, 51.88], [3.02, 10.24, 50.45], [4.55, 12.09, 49.64], [3.1, 13.94, 48.83], [4.51, 11.11, 47.37], [3.13, 14.93, 46.57], [4.58, 13.08, 45.76], [3.02, 10.24, 44.31], [4.55, 12.09, 43.5], [3.1, 13.94, 42.69], [4.51, 11.11, 41.23], [3.13, 14.93, 40.43], [4.58, 13.08, 39.62], [3.02, 10.25, 38.18], [4.54, 12.09, 37.36], [3.08, 13.96, 36.58], [4.5, 11.07, 35.11], [3.12, 14.89, 34.42], [4.58, 13.09, 33.59], [2.88, 4.59, 56.55], [4.39, 6.34, 55.65], [2.95, 8.25, 54.97], [4.35, 5.44, 53.47], [2.98, 9.25, 52.7], [4.44, 7.43, 51.88], [2.86, 4.57, 50.45], [4.39, 6.43, 49.64], [2.94, 8.28, 48.83], [4.35, 5.44, 47.37], [2.98, 9.26, 46.57], [4.43, 7.41, 45.76], [2.86, 4.57, 44.31], [4.39, 6.43, 43.5], [2.94, 8.28, 42.69], [4.35, 5.44, 41.23], [2.98, 9.26, 40.43], [4.43, 7.41, 39.62], [2.86, 4.58, 38.18], [4.39, 6.42, 37.38], [2.92, 8.28, 36.59], [4.36, 5.38, 35.18], [2.95, 9.19, 34.39], [4.38, 7.33, 33.64]], "largest_force_eV_per_A": 0.055}, "notes_on_the_results": {"warnings": ["CsGeI₃'s bare levels, and so the dipole, are those of its partly filled plane, and may be far from a real surface's. So may the line-up, where the crystals hardly bond.", "Alone, the slab of RuAs₂ has states deep in its gap, as a face that isn't fully reconstructed does. Its bare levels, the dipole and the work may therefore be far from a real surface's, and so may the line-up where the crystals hardly bond.", "In r²SCAN's narrower gaps the two crystals' bands overlap, so charge that passes between them may make the offsets too small.", "The joined cell has rearranged, moving an atom of I in CsGeI₃ by 3.7 Å, and another search could end elsewhere."]}, "run_times": ["structure search with the learned potential PET-MAD and D3 (204 atoms): 545 s on 16 vCPUs (AMD EPYC).", "r²SCAN+rVV10 potentials and edges of a bulk crystal in our DFT code, 2 runs (5 to 6 atoms): 9 to 18 s each on 16 vCPUs (AMD EPYC).", "HSE06 band edges of a bulk crystal in our DFT code, 2 runs (5 to 6 atoms): 8 to 12 s each on 16 vCPUs (AMD EPYC).", "r²SCAN+rVV10 relaxation of a slab in our DFT code (204 atoms): 2,961 s on 60 vCPUs (Intel Xeon).", "r²SCAN+rVV10 single point of a slab in our DFT code (204 atoms): 476 s on 60 vCPUs (Intel Xeon).", "r²SCAN+rVV10 relaxation of a slab in our DFT code, 2 runs (60 to 144 atoms): 250 to 1,248 s each on 16 vCPUs (Intel Xeon).", "r²SCAN+rVV10 single point of a slab in our DFT code, 2 runs (60 to 144 atoms): 71 to 487 s each on 16 vCPUs (Intel Xeon)."]}